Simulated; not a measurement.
{"formula": "LaGdO3", "space_group": "Pnma", "property": "Bader charges", "method": {"name": "r²SCAN, with Bader's analysis of the density", "program": "our DFT code", "known_error": "In our tests on over 100 crystals, our DFT code's and VASP's mean charges of an element differed by 0.01 e in the median, and by about 0.3 e at most, in perchlorates, where our DFT code's match a calculation with all the electrons."}, "notes": ["A Bader charge is not an oxidation state: in a salt it's usually smaller, and in an alloy it also counts how the atoms share the space.", "Our own script averages the atoms' charges, and gives any maximum of the density on a bond between two like atoms of a non-metal or metalloid to those atoms.", "The remaining notes are on the crystal's structure and ground state.", "The gap in r²SCAN is typically 20 to 30% too narrow, by our tests.", "r²SCAN can choose the wrong magnetic order, or give one to a crystal that really has none."], "caution": "The crystal's structure or ground state is in some doubt; see the notes after the results.", "values": {"mean_charges_e": {"La": 2.1, "Gd": 2.11, "O": -1.4}, "mean_basin_volumes_Å3": {"La": 19.3, "Gd": 14.3, "O": 15.1}}, "structure": {"cell": {"a": 6.15, "b": 8.642, "c": 5.939}, "sites": [["La", "4c", 0.049, 0.25, 0.4841], ["Gd", "4a", 0, 0, 0], ["O", "4c", 0.434, 0.25, 0.6365], ["O", "8d", 0.191, 0.5725, 0.689]], "relaxed_in": "r²SCAN", "starting_structure": "a guess, made by putting other elements into another crystal's structure, and relaxing or resizing it with learned potentials"}, "ground_state": {"method": "r²SCAN", "program": "our DFT code", "energy_above_hull_meV_per_atom": 36, "magnetic_order": "antiferromagnetic", "kind_of_order_is_decided_in_this_method": false}, "notes_on_the_results": {"notes": ["The remaining notes are on the crystal's structure and ground state.", "Another structure of this formula, one built by analogy with a form of GdErO₃, in space group C2, lies 19 meV per atom below the crystal.", "The magnetic order is undecided, since the lowest states are too close to rank with confidence.", "The gap depends on the order: in r²SCAN and on the same k-points, another state, with a net moment of 3.5 μB per formula unit, has a gap that is 0.27 eV narrower."]}, "run_times": {"this_property": ["Our DFT code, r²SCAN single point with Bader charges (20 atoms, 144 k-points, spin-polarised): 67 s on 16 vCPUs (AMD EPYC)."]}}